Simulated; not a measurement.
{"material": "Pnma Pd₃B(010) on Pca2₁ HfO₂(210)", "family": "metals on semiconductors and insulators", "design": {"substrate": "HfO2 Pca2_1", "film": "Pd3B", "fit": 1}, "method": "One abrupt interface between two stoichiometric slabs in vacuum, at 0 K, with the film strained to the substrate. Indices are on the axes of each space group's standard setting. Each crystal was relaxed beforehand in r²SCAN+rVV10 in VASP. The learned potential PET-MAD ranked its faces and endings, and with D3 chose the arrangement, and but for magnetic metals and some other magnets set the film's thinning and inner displacements and each slab's far face, which DFT holds as they are. r²SCAN+rVV10 in our DFT code (PAW, 480 eV, dipole correction) relaxed up to 6 Å on each side of the interface, and the same atoms of each slab alone, for up to three pairs of endings. The values are those of the pair with the highest work of separation less the cost of its two cuts, which is the potential's less what the bare slabs gain in DFT. Band edges are those of the unstrained bulk crystals in HSE06, plus any spin–orbit shift from r²SCAN in VASP, lined up by the atoms' potentials in each slab's middle, and followed to the interface along any field there.", "check_against_measurements": {"summary": "The barriers were compared with published measurements on 249 pairs, whatever face was measured and with a pair's two barriers related by its measured gap, and were 0.45 eV off for electrons and 0.53 for holes (root mean square), with the largest misses on wide gaps. Their differences between two substrates under one metal beat predicting none, though for electrons only narrowly without the gaps of over 5 eV, but those between two metals on one substrate didn't: they were 0.44 eV off against 0.38, though 70% of those measured at 0.2 eV or more had the right sign. The works were compared with those of 62 pairs, mostly from liquid drops on ceramics or glass and then raised by 28% (the median by which the solid metals' calculated surface energies exceed their liquids' measured surface tensions), and were 0.76 J/m² too high on average, most of all on nitrides, SiC and diamond, and their differences were worse than predicting none (1.04 against 0.54 J/m²). The dipole is unchecked. Where two metals' barriers were calculated to differ by 0.65 eV or more, the measured difference was typically a third of that, so a ranking of metals is the calculation's, and may not hold in real contacts. The 25 electron barriers that were calculated at 0.6 eV or less, with 1.5 eV or more for holes, were 0.5 eV too low on average. About a fifth of the library was added after this comparison: most of its magnets, ordered alloys and semimetals, every crystal of over 24 atoms, and those with Pr, Nd or a noble gas. Eleven electron barriers with those metals, seven of them Cr's, were then 0.77 eV off, or 0.43 without Cr on BN, which was 2.2 eV too low. Three more were stopped unfinished.", "properties": {"electron barrier": {"bar": "missed, with an error in a change of substrate of 0.63 eV, against a bar of 0.40 and 1.31 for predicting no change", "least_change_taken_as_resolved": "0.65 eV"}, "hole barrier": {"bar": "missed, with an error in a change of substrate of 0.80 eV, against a bar of 0.40 and 1.71 for predicting no change", "least_change_taken_as_resolved": "0.8 eV"}}, "failed": {"a barrier's change between two metals on one substrate": "an error of 0.44 eV, against a bar of 0.40 and 0.38 for predicting no change", "work of separation": "an error in a change of 1.04 J/m², against a bar of 0.45 and 0.54 for predicting no change"}}, "known_limit": "Against measurements of liquid metals on crystals with a gap, this method's works of separation did worse than predicting no change. They are those of ideal, clean faces, and can be many times the measured ones, above all on diamond, SiC and nitrides.", "warnings": ["Nothing tests how far the two crystals would react in time, or whether this interface could be grown. Other faces, endings or oxygen contents can give very different values."], "substrate": {"formula": "HfO2", "space_group": "Pca2_1", "lattice_lengths_A": [5.223, 5.015, 5.037], "face": "(210)", "cells_in_the_ending": 1, "outer_planes_before_relaxing": "HfO, HfO at 0.3 Å, O₃ at 0.7 Å, O₂ at 1.1 Å", "on_the_relaxed_bare_face": "each element's outermost atom lies at a depth of 0.0 Å for O and 0.7 Å for Hf", "hse06_gap_eV": 6.04, "r2scan_rvv10_gap_without_spin_orbit_coupling_eV": 4.95, "spin_orbit_coupling_included": true, "bare_ionisation_energy_eV": 7.77, "bare_electron_affinity_eV": 1.72}, "film": {"formula": "Pd3B", "space_group": "Pnma", "lattice_lengths_A": [5.474, 7.608, 4.852], "face": "(010)", "cells_in_the_ending": 1, "outer_planes_before_relaxing": "Pd₂, Pd₂B₂ at 1.4 Å, Pd₂ at 2.7 Å", "on_the_relaxed_bare_face": "each element's outermost atom lies at a depth of 0.0 Å for Pd and 1.3 Å for B", "note": "The lattice lengths are the unstrained crystal's, and the bare levels the strained film's.", "bare_work_function_eV": 4.37}, "fit": "2 cells of Pd₃B(010) on 1 of HfO₂(210), with [001] along [001], in 57.0 Å² and 160 atoms; the film is strained by +3.8% and +3.3% in the plane and −3.3% along its normal", "values": {"electron_barrier_eV": 2.61, "hole_barrier_eV": 3.43, "work_of_separation_J_per_m2": 1.42, "shortest_distance_across_A": 2.17, "interface_dipole_eV": 0.04}, "standard_errors": {}, "definitions": {"electron_barrier_eV": "The substrate's conduction edge less the Fermi level.", "hole_barrier_eV": "The Fermi level less the substrate's valence edge.", "work_of_separation_J_per_m2": "The energy to part the interface into two relaxed slabs, with the film still strained.", "shortest_distance_across_A": "The shortest distance between an atom of the substrate and one of the film.", "interface_dipole_eV": "How far joining raises the film's levels against the substrate's, from where a common vacuum level puts them."}, "search": ["the learned potential PET-MAD, with D3's dispersion, relaxed 32 placings, and has a work of separation of 1.48 J/m² for this one", "HfO₂ ends, before relaxing and in one cell of its face, in HfO, HfO at 0.3 Å, O₃ at 0.7 Å, O₂ at 1.1 Å", "Pd₃B ends, before relaxing and in one cell of its face, in Pd₂, Pd₂B₂ at 1.4 Å, Pd₂ at 2.7 Å"], "other_endings": [], "bonding": "shortest distance across 2.17 Å (Pd–O, the film's atom first); contacts within 1.17 times their covalent radii and 0.7 Å of both atoms' shortest: Pd–O 7.0 per nm² at 2.17–2.35 Å, Pd–Hf 7.0 per nm² at 2.71–3.36 Å, B–Hf 1.8 per nm² at 2.94 Å", "structure": {"cell_A": [[5.037, 0.0, 0.0], [0.0, 11.308, 0.0], [0.0, 0.0, 46.08]], "symbols": "O Hf Hf O O O O O O Hf Hf O O Hf Hf O O O O O O Hf Hf O O Hf Hf O O O O O O Hf Hf O O Hf Hf O O O O O O Hf Hf O O Hf Hf O O O O O O Hf Hf O O Hf Hf O O O O O O Hf Hf O O Hf Hf O O O O O O Hf Hf O O Hf Hf O O O O O O Hf Hf O Pd Pd Pd Pd B B Pd Pd Pd Pd Pd Pd B B Pd Pd Pd Pd Pd Pd B B Pd Pd Pd Pd Pd Pd B B Pd Pd Pd Pd Pd Pd B B Pd Pd Pd Pd Pd Pd B B Pd Pd Pd Pd Pd Pd B B Pd Pd Pd Pd Pd Pd B B Pd Pd", "substrate_atoms": 96, "positions_from_the_learned_potential_A": [[0.89, 6.33, 6.66], [2.06, 5.0, 7.49], [0.14, 10.59, 7.33], [1.14, 0.82, 6.66], [1.35, 8.99, 7.44], [3.92, 8.88, 7.6], [0.92, 3.38, 7.63], [3.43, 3.36, 7.71], [3.42, 0.03, 8.02], [2.26, 1.74, 8.05], [0.12, 7.4, 8.17], [3.45, 6.15, 8.37], [0.9, 10.84, 9.14], [2.62, 9.5, 9.04], [4.83, 3.63, 9.32], [0.98, 5.5, 9.18], [1.15, 2.04, 9.75], [3.68, 1.97, 9.95], [1.32, 8.01, 9.87], [3.85, 7.97, 10.06], [3.19, 4.41, 10.37], [2.59, 6.34, 10.4], [4.98, 0.49, 10.72], [3.27, 10.61, 10.67], [0.64, 3.85, 11.39], [2.44, 2.75, 11.45], [0.01, 8.21, 11.74], [0.72, 10.09, 11.75], [1.26, 6.49, 12.05], [3.78, 6.42, 12.2], [1.26, 1.2, 12.24], [3.78, 1.12, 12.38], [3.21, 8.82, 12.66], [2.52, 10.73, 12.69], [0.0, 4.92, 12.99], [3.21, 3.81, 13.0], [0.69, 8.25, 13.76], [2.52, 7.14, 13.76], [0.0, 1.33, 14.07], [0.69, 3.24, 14.09], [1.26, 10.94, 14.37], [3.78, 10.86, 14.51], [1.26, 5.64, 14.56], [3.78, 5.57, 14.7], [3.21, 1.96, 14.98], [2.52, 3.87, 15.0], [0.0, 9.37, 15.31], [3.21, 8.26, 15.31], [0.69, 1.39, 16.07], [2.52, 0.28, 16.08], [0.0, 5.78, 16.38], [0.69, 7.69, 16.41], [1.26, 4.08, 16.69], [3.78, 4.0, 16.83], [1.26, 10.09, 16.87], [3.78, 10.02, 17.02], [3.21, 6.41, 17.3], [2.52, 8.32, 17.32], [0.0, 2.51, 17.62], [3.21, 1.4, 17.63], [0.69, 5.84, 18.39], [2.52, 4.73, 18.4], [0.0, 10.23, 18.7], [0.69, 0.83, 18.72], [1.26, 8.53, 19.0], [3.78, 8.45, 19.14], [1.26, 3.23, 19.19], [3.77, 3.16, 19.37], [3.25, 10.86, 19.66], [2.53, 1.45, 19.62], [4.99, 6.92, 19.92], [3.19, 5.79, 20.0], [0.76, 10.33, 20.74], [2.5, 9.18, 20.69], [0.04, 3.34, 21.0], [0.69, 5.25, 21.04], [1.31, 1.7, 21.32], [3.82, 1.6, 21.47], [1.19, 7.69, 21.46], [3.7, 7.61, 21.61], [3.43, 4.11, 22.2], [2.39, 5.98, 22.02], [0.06, 0.13, 22.31], [3.43, 10.11, 22.31], [0.79, 3.45, 23.04], [2.58, 2.25, 23.08], [4.83, 7.89, 23.28], [0.94, 9.61, 23.46], [0.96, 6.27, 23.69], [3.5, 6.25, 23.72], [1.36, 0.78, 23.76], [3.86, 0.76, 23.94], [3.71, 8.79, 24.71], [2.67, 10.45, 24.22], [4.58, 4.61, 24.1], [3.16, 3.34, 24.69], [3.57, 4.27, 39.42], [2.96, 1.45, 39.42], [1.12, 5.13, 38.3], [0.37, 2.31, 38.3], [2.3, 3.19, 38.14], [4.23, 0.36, 38.14], [2.92, 1.6, 36.82], [3.62, 4.43, 36.82], [1.11, 3.56, 35.89], [0.39, 0.73, 35.89], [2.79, 0.01, 34.54], [3.75, 2.84, 34.54], [1.73, 1.95, 34.54], [4.81, 4.78, 34.54], [0.37, 0.73, 33.21], [1.13, 3.55, 33.21], [3.65, 4.41, 32.19], [2.89, 1.58, 32.19], [1.23, 5.12, 30.86], [0.27, 2.29, 30.86], [2.29, 3.18, 30.86], [4.25, 0.35, 30.86], [2.93, 1.6, 29.51], [3.63, 4.4, 29.54], [1.11, 3.52, 28.59], [0.42, 0.75, 28.56], [2.88, 11.25, 27.1], [3.82, 2.76, 27.13], [1.85, 1.9, 27.36], [0.05, 4.78, 27.09], [0.59, 0.9, 25.94], [1.44, 3.73, 26.01], [3.57, 9.93, 39.42], [2.96, 7.1, 39.42], [1.12, 10.79, 38.3], [0.37, 7.96, 38.3], [2.3, 8.84, 38.14], [4.23, 6.02, 38.14], [2.92, 7.26, 36.82], [3.62, 10.08, 36.82], [1.11, 9.21, 35.89], [0.39, 6.39, 35.89], [2.79, 5.67, 34.54], [3.75, 8.5, 34.54], [1.73, 7.61, 34.54], [4.81, 10.43, 34.54], [0.37, 6.38, 33.21], [1.13, 9.21, 33.21], [3.65, 10.06, 32.19], [2.89, 7.23, 32.19], [1.23, 10.77, 30.86], [0.27, 7.94, 30.86], [2.29, 8.83, 30.86], [4.25, 6.01, 30.86], [2.95, 7.29, 29.48], [3.62, 10.08, 29.5], [1.05, 9.22, 28.59], [0.47, 6.32, 28.52], [3.23, 5.6, 27.1], [3.48, 8.47, 26.96], [1.78, 7.58, 27.53], [4.8, 10.5, 27.37], [0.97, 6.54, 25.9], [0.87, 9.38, 26.0]], "relaxed_positions_A": [[0.89, 6.33, 6.66], [2.06, 5.0, 7.49], [0.14, 10.59, 7.33], [1.14, 0.82, 6.66], [1.35, 8.99, 7.44], [3.92, 8.88, 7.6], [0.92, 3.38, 7.63], [3.43, 3.36, 7.71], [3.42, 0.03, 8.02], [2.26, 1.74, 8.05], [0.12, 7.4, 8.17], [3.45, 6.15, 8.37], [0.9, 10.84, 9.14], [2.62, 9.5, 9.04], [4.83, 3.63, 9.32], [0.98, 5.5, 9.18], [1.15, 2.04, 9.75], [3.68, 1.97, 9.95], [1.32, 8.01, 9.87], [3.85, 7.97, 10.06], [3.19, 4.41, 10.37], [2.59, 6.34, 10.4], [4.98, 0.49, 10.72], [3.27, 10.61, 10.67], [0.64, 3.85, 11.39], [2.44, 2.75, 11.45], [0.01, 8.21, 11.74], [0.72, 10.09, 11.75], [1.26, 6.49, 12.05], [3.78, 6.42, 12.2], [1.26, 1.2, 12.24], [3.78, 1.12, 12.38], [3.21, 8.82, 12.66], [2.52, 10.73, 12.69], [0.0, 4.92, 12.99], [3.21, 3.81, 13.0], [0.69, 8.25, 13.76], [2.52, 7.14, 13.76], [0.0, 1.33, 14.07], [0.69, 3.24, 14.09], [1.26, 10.94, 14.37], [3.78, 10.86, 14.51], [1.26, 5.64, 14.56], [3.78, 5.57, 14.7], [3.21, 1.96, 14.98], [2.52, 3.87, 15.0], [0.0, 9.37, 15.31], [3.21, 8.26, 15.31], [0.69, 1.39, 16.07], [2.52, 0.28, 16.08], [0.0, 5.78, 16.38], [0.69, 7.69, 16.41], [1.26, 4.08, 16.69], [3.78, 4.0, 16.83], [1.26, 10.09, 16.87], [3.78, 10.02, 17.02], [3.21, 6.41, 17.3], [2.52, 8.32, 17.32], [0.0, 2.51, 17.62], [3.21, 1.4, 17.63], [0.69, 5.84, 18.39], [2.52, 4.73, 18.4], [0.0, 10.23, 18.7], [0.69, 0.83, 18.72], [1.26, 8.53, 19.0], [3.78, 8.45, 19.14], [1.26, 3.23, 19.19], [3.78, 3.16, 19.35], [3.22, 10.85, 19.63], [2.53, 1.45, 19.64], [5.0, 6.92, 19.93], [3.17, 5.82, 19.97], [0.74, 10.31, 20.73], [2.5, 9.17, 20.7], [0.01, 3.35, 21.01], [0.65, 5.25, 21.06], [1.3, 1.7, 21.32], [3.82, 1.57, 21.45], [1.2, 7.68, 21.46], [3.71, 7.61, 21.62], [3.31, 4.04, 22.07], [2.41, 5.94, 22.02], [0.06, 0.12, 22.31], [3.39, 10.15, 22.29], [0.71, 3.42, 23.05], [2.58, 2.26, 23.06], [4.87, 7.85, 23.29], [0.93, 9.6, 23.47], [1.03, 6.24, 23.7], [3.58, 6.16, 23.69], [1.37, 0.77, 23.73], [3.87, 0.76, 23.94], [3.66, 8.75, 24.63], [2.67, 10.45, 24.23], [4.66, 4.59, 24.24], [3.14, 3.38, 24.64], [3.62, 4.31, 39.43], [3.01, 1.48, 39.43], [1.17, 5.17, 38.31], [0.42, 2.34, 38.31], [2.35, 3.22, 38.14], [4.28, 0.4, 38.14], [2.97, 1.64, 36.83], [3.66, 4.46, 36.83], [1.15, 3.6, 35.89], [0.44, 0.77, 35.89], [2.84, 0.05, 34.55], [3.8, 2.88, 34.55], [1.77, 1.99, 34.55], [4.86, 4.81, 34.55], [0.42, 0.76, 33.22], [1.18, 3.59, 33.22], [3.7, 4.44, 32.2], [2.94, 1.62, 32.2], [1.28, 5.15, 30.87], [0.32, 2.33, 30.87], [2.34, 3.22, 30.87], [4.3, 0.39, 30.87], [2.97, 1.6, 29.52], [3.7, 4.41, 29.56], [1.18, 3.54, 28.61], [0.44, 0.76, 28.57], [2.89, 11.24, 27.12], [3.9, 2.76, 27.17], [1.9, 1.89, 27.37], [0.1, 4.75, 27.14], [0.58, 0.88, 25.94], [1.53, 3.72, 26.05], [3.62, 9.96, 39.43], [3.01, 7.14, 39.43], [1.17, 10.82, 38.31], [0.42, 8.0, 38.31], [2.35, 8.88, 38.14], [4.28, 6.05, 38.14], [2.97, 7.29, 36.83], [3.66, 10.12, 36.83], [1.15, 9.25, 35.89], [0.44, 6.42, 35.89], [2.84, 5.71, 34.55], [3.8, 8.53, 34.55], [1.77, 7.64, 34.55], [4.86, 10.47, 34.55], [0.42, 6.42, 33.22], [1.18, 9.24, 33.22], [3.7, 10.1, 32.2], [2.94, 7.27, 32.2], [1.28, 10.81, 30.87], [0.32, 7.98, 30.87], [2.34, 8.87, 30.87], [4.3, 6.04, 30.87], [2.99, 7.29, 29.49], [3.69, 10.07, 29.52], [1.13, 9.25, 28.58], [0.51, 6.34, 28.52], [3.28, 5.61, 27.13], [3.54, 8.47, 26.94], [1.83, 7.59, 27.55], [4.85, 10.51, 27.34], [1.03, 6.54, 25.9], [0.94, 9.33, 25.99]], "largest_force_eV_per_A": 0.069}, "run_times": ["structure search with the learned potential PET-MAD and D3 (160 atoms): 262 s on 16 vCPUs (AMD EPYC).", "r²SCAN+rVV10 potentials and edges of a bulk crystal in our DFT code (12 atoms): 10 s on 16 vCPUs (Intel Xeon).", "HSE06 band edges of a bulk crystal in our DFT code (12 atoms): 11 s on 16 vCPUs (AMD EPYC).", "r²SCAN+rVV10 relaxation of a slab in our DFT code, 3 runs (64 to 160 atoms): 80 to 1,405 s each on 16 vCPUs (Intel Xeon).", "r²SCAN+rVV10 single point of a slab in our DFT code, 3 runs (64 to 160 atoms): 90 to 577 s each on 16 vCPUs (Intel Xeon)."]}